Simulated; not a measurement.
{"material": "Cmcm ScGe(010) on Fd-3m Ge(110)", "family": "metals on semiconductors and insulators", "design": {"substrate": "Ge", "film": "ScGe", "fit": 1}, "method": "One abrupt interface between two stoichiometric slabs in vacuum, at 0 K, with the film strained to the substrate. Indices are on the axes of each space group's standard setting. Each crystal was relaxed beforehand in r²SCAN+rVV10 in VASP. The learned potential PET-MAD ranked its faces and endings, and with D3 chose the arrangement, and but for magnetic metals and some other magnets set the film's thinning and inner displacements and each slab's far face, which DFT holds as they are. r²SCAN+rVV10 in our DFT code (PAW, 480 eV, dipole correction) relaxed up to 6 Å on each side of the interface, and the same atoms of each slab alone, for up to three pairs of endings. The values are those of the pair with the highest work of separation less the cost of its two cuts, which is the potential's less what the bare slabs gain in DFT. Band edges are those of the unstrained bulk crystals in HSE06, plus any spin–orbit shift from r²SCAN in VASP, lined up by the atoms' potentials in each slab's middle, and followed to the interface along any field there.", "check_against_measurements": {"summary": "The barriers were compared with published measurements on 249 pairs, whatever face was measured and with a pair's two barriers related by its measured gap, and were 0.45 eV off for electrons and 0.53 for holes (root mean square), with the largest misses on wide gaps. Their differences between two substrates under one metal beat predicting none, though for electrons only narrowly without the gaps of over 5 eV, but those between two metals on one substrate didn't: they were 0.44 eV off against 0.38, though 70% of those measured at 0.2 eV or more had the right sign. The works were compared with those of 62 pairs, mostly from liquid drops on ceramics or glass and then raised by 28% (the median by which the solid metals' calculated surface energies exceed their liquids' measured surface tensions), and were 0.76 J/m² too high on average, most of all on nitrides, SiC and diamond, and their differences were worse than predicting none (1.04 against 0.54 J/m²). The dipole is unchecked. Where two metals' barriers were calculated to differ by 0.65 eV or more, the measured difference was typically a third of that, so a ranking of metals is the calculation's, and may not hold in real contacts. The 25 electron barriers that were calculated at 0.6 eV or less, with 1.5 eV or more for holes, were 0.5 eV too low on average. About a fifth of the library was added after this comparison: most of its magnets, ordered alloys and semimetals, every crystal of over 24 atoms, and those with Pr, Nd or a noble gas. Eleven electron barriers with those metals, seven of them Cr's, were then 0.77 eV off, or 0.43 without Cr on BN, which was 2.2 eV too low. Three more were stopped unfinished.", "properties": {"electron barrier": {"bar": "missed, with an error in a change of substrate of 0.63 eV, against a bar of 0.40 and 1.31 for predicting no change", "least_change_taken_as_resolved": "0.65 eV"}, "hole barrier": {"bar": "missed, with an error in a change of substrate of 0.80 eV, against a bar of 0.40 and 1.71 for predicting no change", "least_change_taken_as_resolved": "0.8 eV"}}, "failed": {"a barrier's change between two metals on one substrate": "an error of 0.44 eV, against a bar of 0.40 and 0.38 for predicting no change", "work of separation": "an error in a change of 1.04 J/m², against a bar of 0.45 and 0.54 for predicting no change"}}, "known_limit": "Against measurements of liquid metals on crystals with a gap, this method's works of separation did worse than predicting no change. They are those of ideal, clean faces, and can be many times the measured ones, above all on diamond, SiC and nitrides. Our DFT code often warns that a k-mesh, which is shifted off Γ, lacks the crystal's symmetry. For 107 bulk crystals with that warning, the HSE06 gaps were within 0.1 eV of VASP's. Its effect on the slabs is untested.", "warnings": ["Nothing tests how far the two crystals would react in time, or whether this interface could be grown. Other faces, endings or oxygen contents can give very different values."], "caution": "Some of these results are doubtful; see the notes after them.", "substrate": {"formula": "Ge", "space_group": "Fd-3m", "lattice_lengths_A": [5.658, 5.658, 5.658], "face": "(110)", "cells_in_the_ending": 1, "outer_planes_before_relaxing": "Ge₂, Ge₂ at 2.0 Å", "hse06_gap_eV": 0.67, "r2scan_rvv10_gap_without_spin_orbit_coupling_eV": 0.44, "spin_orbit_coupling_included": true, "bare_ionisation_energy_eV": 4.62, "bare_electron_affinity_eV": 3.95}, "film": {"formula": "ScGe", "space_group": "Cmcm", "lattice_lengths_A": [4.009, 10.064, 3.758], "face": "(010)", "cells_in_the_ending": 1, "outer_planes_before_relaxing": "Sc, Ge at 0.5 Å, Ge at 2.3 Å, Sc at 2.7 Å", "on_the_relaxed_bare_face": "each element's outermost atom lies at a depth of 0.0 Å for Sc and 0.2 Å for Ge", "note": "The lattice lengths are the unstrained crystal's, and the bare levels the strained film's.", "bare_work_function_eV": 2.86}, "fit": "3 cells of ScGe(010) on 2 of Ge(110), with [100] along [1-10], in 45.3 Å² and 84 atoms; the film is strained by +0.4% and −0.2% in the plane and +0.1% along its normal", "values": {"electron_barrier_eV": 0.83, "hole_barrier_eV": -0.16, "work_of_separation_J_per_m2": 1.81, "shortest_distance_across_A": 2.63, "interface_dipole_eV": -1.92}, "standard_errors": {"electron_barrier_eV": 0.2, "hole_barrier_eV": 0.2, "interface_dipole_eV": 0.2}, "definitions": {"electron_barrier_eV": "The substrate's conduction edge less the Fermi level.", "hole_barrier_eV": "The Fermi level less the substrate's valence edge.", "work_of_separation_J_per_m2": "The energy to part the interface into two relaxed slabs, with the film still strained.", "shortest_distance_across_A": "The shortest distance between an atom of the substrate and one of the film.", "interface_dipole_eV": "How far joining raises the film's levels against the substrate's, from where a common vacuum level puts them.", "standard_errors": "Rough allowances for tied endings, a field in a slab, charge in r²SCAN's bands or a semimetal's gap on the k-mesh. They aren't statistical, and leave out the method's own error."}, "search": ["the learned potential PET-MAD, with D3's dispersion, relaxed 32 placings, and has a work of separation of 2.00 J/m² for this one", "Ge ends, before relaxing and in one cell of its face, in Ge₂, Ge₂ at 2.0 Å", "ScGe ends, before relaxing and in one cell of its face, in Sc, Ge at 0.5 Å, Ge at 2.3 Å, Sc at 2.7 Å", "the far face of Ge, away from the interface, is capped with hydrogen, which the count of atoms includes"], "other_endings": [], "bonding": "shortest distance across 2.63 Å (Sc–Ge, the film's atom first); contacts within 1.17 times their covalent radii and 0.7 Å of both atoms' shortest: Sc–Ge 17.7 per nm² at 2.63–3.20 Å", "structure": {"cell_A": [[4.001, 0.0, 0.0], [0.0, 11.316, 0.0], [0.0, 0.0, 50.4]], "symbols": "Ge Ge Ge Ge Ge Ge Ge Ge Ge Ge Ge Ge Ge Ge Ge Ge Ge Ge Ge Ge Ge Ge H H Ge Ge Ge Ge Ge Ge Ge Ge Ge Ge Ge Ge Ge Ge Ge Ge Ge Ge Ge Ge Ge Ge H H Sc Ge Ge Sc Sc Ge Ge Sc Sc Ge Ge Sc Sc Ge Ge Sc Sc Ge Ge Sc Sc Ge Ge Sc Sc Ge Ge Sc Sc Ge Ge Sc Sc Ge Ge Sc", "substrate_atoms": 48, "positions_from_the_learned_potential_A": [[2.0, 4.23, 8.32], [0.0, 2.85, 8.32], [0.0, 1.42, 10.29], [2.0, 0.0, 10.29], [2.0, 4.25, 12.29], [0.0, 2.83, 12.29], [0.0, 1.41, 14.29], [2.0, 5.66, 14.29], [2.0, 4.24, 16.29], [0.0, 2.83, 16.29], [0.0, 1.41, 18.29], [2.0, 0.0, 18.29], [2.0, 4.24, 20.29], [0.0, 2.83, 20.29], [0.0, 1.41, 22.29], [2.0, 5.66, 22.29], [2.0, 4.34, 24.38], [4.0, 2.92, 24.25], [4.0, 1.37, 26.09], [2.0, 11.3, 26.16], [2.0, 3.93, 28.45], [3.99, 2.31, 28.29], [2.0, 5.14, 7.07], [0.01, 1.94, 7.08], [2.0, 9.89, 8.32], [0.0, 8.51, 8.32], [0.0, 7.08, 10.29], [2.0, 5.66, 10.29], [2.0, 9.9, 12.29], [0.0, 8.49, 12.29], [0.0, 7.07, 14.29], [2.0, 11.32, 14.29], [2.0, 9.9, 16.29], [0.0, 8.49, 16.29], [0.0, 7.07, 18.29], [2.0, 5.66, 18.29], [2.0, 9.9, 20.29], [0.0, 8.49, 20.29], [0.0, 7.07, 22.29], [2.0, 11.32, 22.29], [2.0, 9.83, 24.25], [0.0, 8.41, 24.33], [4.0, 7.12, 26.46], [2.0, 5.63, 26.54], [1.99, 10.22, 28.33], [3.99, 8.67, 28.39], [2.0, 10.79, 7.07], [0.01, 7.6, 7.08], [0.01, 9.31, 43.33], [2.01, 7.42, 43.09], [2.01, 9.31, 41.19], [0.01, 7.42, 40.72], [2.01, 9.31, 38.44], [0.01, 7.42, 37.97], [0.01, 9.31, 36.17], [2.01, 7.42, 35.69], [0.01, 9.3, 33.42], [2.01, 7.38, 33.0], [2.01, 9.28, 31.25], [0.01, 7.38, 30.76], [0.01, 1.76, 43.33], [2.01, 11.19, 43.09], [2.01, 1.76, 41.19], [0.01, 11.19, 40.72], [2.01, 1.76, 38.44], [0.01, 11.19, 37.97], [0.01, 1.76, 36.17], [2.01, 11.19, 35.69], [0.01, 1.74, 33.4], [2.01, 11.17, 32.96], [2.01, 1.69, 31.21], [0.0, 11.19, 30.35], [0.01, 5.53, 43.33], [2.01, 3.65, 43.09], [2.01, 5.53, 41.19], [0.01, 3.65, 40.72], [2.01, 5.53, 38.44], [0.01, 3.65, 37.97], [0.01, 5.53, 36.17], [2.01, 3.65, 35.69], [0.01, 5.5, 33.38], [2.01, 3.64, 32.89], [2.01, 5.48, 30.91], [0.01, 3.55, 30.61]], "relaxed_positions_A": [[2.0, 4.23, 8.32], [0.0, 2.85, 8.32], [0.0, 1.42, 10.29], [2.0, 0.0, 10.29], [2.0, 4.25, 12.29], [0.0, 2.83, 12.29], [0.0, 1.41, 14.29], [2.0, 5.66, 14.29], [2.0, 4.24, 16.29], [0.0, 2.83, 16.29], [0.0, 1.41, 18.29], [2.0, 0.0, 18.29], [2.0, 4.24, 20.29], [0.0, 2.83, 20.29], [0.0, 1.41, 22.29], [2.0, 5.66, 22.29], [2.0, 4.35, 24.38], [4.0, 2.95, 24.23], [4.0, 1.4, 26.06], [2.0, 11.34, 26.14], [2.0, 3.92, 28.44], [4.0, 2.29, 28.31], [2.0, 5.14, 7.07], [0.01, 1.94, 7.08], [2.0, 9.89, 8.32], [0.0, 8.51, 8.32], [0.0, 7.08, 10.29], [2.0, 5.66, 10.29], [2.0, 9.9, 12.29], [0.0, 8.49, 12.29], [0.0, 7.07, 14.29], [2.0, 11.32, 14.29], [2.0, 9.9, 16.29], [0.0, 8.49, 16.29], [0.0, 7.07, 18.29], [2.0, 5.66, 18.29], [2.0, 9.9, 20.29], [0.0, 8.49, 20.29], [0.0, 7.07, 22.29], [2.0, 11.32, 22.29], [2.0, 9.83, 24.25], [0.0, 8.42, 24.33], [4.0, 7.12, 26.46], [2.0, 5.64, 26.55], [2.0, 10.23, 28.28], [4.0, 8.69, 28.4], [2.0, 10.79, 7.07], [0.01, 7.6, 7.08], [0.01, 9.24, 43.35], [2.01, 7.35, 43.11], [2.01, 9.24, 41.21], [0.01, 7.35, 40.74], [2.0, 9.24, 38.47], [0.0, 7.35, 38.0], [0.0, 9.24, 36.19], [2.0, 7.35, 35.72], [0.0, 9.22, 33.45], [2.0, 7.33, 33.0], [2.0, 9.21, 31.26], [0.0, 7.32, 30.74], [0.01, 1.7, 43.35], [2.01, 11.12, 43.11], [2.01, 1.69, 41.21], [0.01, 11.12, 40.74], [2.0, 1.7, 38.47], [0.0, 11.13, 38.0], [0.0, 1.7, 36.19], [2.0, 11.13, 35.72], [0.0, 1.66, 33.44], [2.0, 11.09, 32.96], [2.0, 1.59, 31.23], [0.0, 11.1, 30.3], [0.01, 5.47, 43.35], [2.01, 3.58, 43.11], [2.01, 5.47, 41.21], [0.01, 3.58, 40.74], [2.0, 5.47, 38.47], [0.0, 3.58, 38.0], [0.0, 5.47, 36.19], [2.0, 3.58, 35.72], [0.0, 5.44, 33.36], [2.0, 3.55, 32.93], [2.0, 5.45, 30.91], [0.0, 3.48, 30.66]], "largest_force_eV_per_A": 0.016}, "notes_on_the_results": {"warnings": ["The Fermi level has reached r²SCAN's own valence band, whose carriers hold it back, so the barriers are less sure. The edges are read just behind the relaxed atoms.", "A negative barrier's size isn't reliable, since the edges were corrected after the charge had settled, and the k-mesh misses the band's extremum. It means that there is little or no barrier, and that the other is about the gap."]}, "run_times": ["structure search with the learned potential PET-MAD and D3 (84 atoms): 123 s on 16 vCPUs (AMD EPYC).", "r²SCAN+rVV10 potentials and edges of a bulk crystal in our DFT code (2 atoms): 3 s on 16 vCPUs (AMD EPYC).", "HSE06 band edges of a bulk crystal in our DFT code (2 atoms): 4 s on 16 vCPUs (AMD EPYC).", "r²SCAN+rVV10 relaxation of a slab in our DFT code, 3 runs (36 to 84 atoms): 46 to 293 s each on 16 vCPUs (Intel Xeon).", "r²SCAN+rVV10 single point of a slab in our DFT code, 3 runs (36 to 84 atoms): 21 to 536 s each on 16 vCPUs (AMD EPYC, Intel Xeon)."]}